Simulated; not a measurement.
{"formula": "Fr2LiTaSe4", "space_group": "Fddd", "property": "orbital make-up of the electronic states", "method": {"name": "r²SCAN+rVV10, with Löwdin's projections of the states", "program": "our DFT code", "known_error": "In our tests on 61 crystals, our DFT code and VASP agreed within 0.05 eV on a centre and 1 point on a share nine times in ten, but another choice of orbitals often changes a share by 10 to 60% of itself, and typically moves a centre by 0.1 eV, or by 0.3 for an early metal's d and 0.7 for a metal's p."}, "notes": ["Our DFT code projects the states on free atoms' orbitals, made orthogonal by Löwdin's method, and our own script averages over energy, so counts and shares are approximate.", "A shell's centre is the mean energy of the middle 80% of its filled states, over all its element's atoms, and its marks are the means around their 10% and 90% points. Its count includes its share of the bonds, so a formally empty shell has one too.", "Energies are from the valence-band top, and states are counted down to −17 eV. A shell may have gaps between its marks, so its centre is a mean and needn't be a level. Weight in a distant band can pull a mark far out, and the centre too.", "The shares of the highest filled and the lowest empty state are means over any states that are degenerate with them. Those within 0.3 eV can differ, since a flatter band nearby can outweigh that state.", "The rest of the states lies in shells that aren't named, such as most elements' outer s, or in no orbital, as between the atoms. Most metals' empty p shells aren't projected on, so their neighbours' counts and shares take in part of that weight.", "These states are calculated without spin–orbit coupling, which would split Se 4p and Ta 5d.", "The remaining notes are on the crystal's structure and ground state.", "Nearly all the compounds of Fr from which the hull is built are copies of like elements' compounds, so a missing competing phase is likelier than usual.", "The gap in r²SCAN+rVV10 is typically 20 to 30% too narrow, by our tests."], "structure": {"origin_choice": 2, "cell": {"a": 6.152, "b": 14.373, "c": 25.648}, "sites": [["Fr", "16g", 0.125, 0.125, 0.3007], ["Li", "8a", 0.125, 0.125, 0.125], ["Ta", "8b", 0.125, 0.125, 0.625], ["Se", "32h", 0.1066, 0.2789, 0.8225]], "relaxed_in": "r²SCAN+rVV10", "starting_structure": "a guess, made by putting other elements into another crystal's structure, with its cell estimated from like compounds, by learned potentials and a fit to DFT's volumes"}, "values": {"filled_shells": {"Ta 5d": {"electrons_per_atom": 3.7, "centre_eV": null, "lower_mark_eV": null, "upper_mark_eV": -1.7}, "Se 4p": {"electrons_per_atom": 4.8, "centre_eV": -1.51, "lower_mark_eV": -2.7, "upper_mark_eV": -0.3}}, "shares_within_0.3_eV_of_the_valence_band_top_percent": {"Se 4p": 97, "Ta 5d": 1, "the rest": 2}, "shares_within_0.3_eV_of_the_conduction_band_bottom_percent": {"Ta 5d": 63, "Se 4p": 22, "the rest": 15}, "shares_of_the_highest_filled_state_percent": {"Se 4p": 98, "Ta 5d": 1, "the rest": 2}, "shares_of_the_lowest_empty_state_percent": {"Ta 5d": 64, "Se 4p": 19, "the rest": 17}}, "ground_state": {"method": "r²SCAN+rVV10", "program": "our DFT code", "energy_above_hull_meV_per_atom": 0, "magnetic_order": "none"}, "notes_on_the_results": {"notes": ["Part of Ta 5d lies far down, among the s bands, which pull its lower mark down to −7.2 eV, and can pull its centre too, which comes out at −2.17 eV, so neither is given as a value."]}, "run_times": {"this_property": ["Our DFT code, r²SCAN+rVV10 single point with density of states (16 atoms, 5×5×5 k-mesh, 10×10×10 k-mesh for the density of states): 2.5 min on 16 vCPUs (Intel Xeon)."]}}